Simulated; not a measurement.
{"material": "Fm-3m PbS(100) on Pnma SrHfO₃(010)", "family": "junctions of semiconductors and insulators", "design": {"substrate": "SrHfO3", "film": "PbS", "fit": 1}, "method": "One abrupt interface between two stoichiometric slabs in vacuum, at 0 K, with the film strained to the substrate. Indices are on the axes of each space group's standard setting. Each crystal was relaxed beforehand in r²SCAN+rVV10 in VASP. The learned potential PET-MAD ranked its faces and endings, and with D3 chose the arrangement, and but for magnetic metals and some other magnets set the film's thinning and inner displacements and each slab's far face, which DFT holds as they are. r²SCAN+rVV10 in our DFT code (PAW, 480 eV, dipole correction) relaxed up to 6 Å on each side of the interface, and the same atoms of each slab alone, for up to three pairs of endings. The values are those of the pair with the highest work of separation less the cost of its two cuts, which is the potential's less what the bare slabs gain in DFT. Band edges are those of the unstrained bulk crystals in HSE06, plus any spin–orbit shift, lined up by the atoms' potentials in each slab's middle, and followed to the interface along any field there. The spin–orbit shifts of PbS are HSE06's own, on that build. They're how far the whole zone's edges move, against the mean potential, when the coupling is turned on. The spin–orbit shifts of SrHfO₃ are from r²SCAN in VASP.", "check_against_measurements": {"summary": "The valence offsets were compared with published measurements on 103 pairs, whatever face was measured, and the conduction offsets on 40, many of them derived from measured gaps. They were 0.91 and 0.93 eV off (root mean square). Half of the valence offsets were within 0.38 eV, but 19 missed by over 1 eV, and the worst by 3.9 eV. Sorted afterwards, those with a face that is said to be made neutral by a partly filled plane, or with a warning of a field, did no better than predicting no change, and those with a gap of over 6 eV were about 1.2 eV off. The work and the dipole are unchecked. About a fifth of the library was added after this comparison: most of its magnets, ordered alloys and semimetals, every crystal of over 24 atoms, and those with Pr, Nd or a noble gas.", "properties": {"valence offset": {"bar": "missed, with a mean error in a change of 0.92 eV, against a bar of 0.35 and 1.76 for predicting no change", "least_change_taken_as_resolved": "0.95 eV"}, "conduction offset": {"bar": "missed, with a mean error in a change of 0.70 eV, against a bar of 0.35 and 1.42 for predicting no change", "least_change_taken_as_resolved": "0.95 eV"}}}, "known_limit": "Our DFT code often warns that a k-mesh, which is shifted off Γ, lacks the crystal's symmetry. For 107 bulk crystals with that warning, the HSE06 gaps were within 0.1 eV of VASP's. Its effect on the slabs is untested.", "warnings": ["Nothing tests how far the two crystals would react in time, or whether this interface could be grown. Other faces, endings or oxygen contents can give very different values."], "caution": "Some of these results are doubtful; see the notes after them.", "substrate": {"formula": "SrHfO3", "space_group": "Pnma", "lattice_lengths_A": [5.779, 8.146, 5.761], "face": "(010)", "cells_in_the_ending": 1, "outer_planes_before_relaxing": "Hf₂O₂, O₂ at 0.6 Å, Sr₂O₂ at 2.3 Å", "on_the_relaxed_bare_face": "each element's outermost atom lies at a depth of 0.0 Å for O, 0.3 Å for Hf and 2.1 Å for Sr", "hse06_gap_eV": 5.74, "r2scan_rvv10_gap_without_spin_orbit_coupling_eV": 4.77, "spin_orbit_coupling_included": true, "bare_ionisation_energy_eV": 6.8, "bare_electron_affinity_eV": 1.06}, "film": {"formula": "PbS", "space_group": "Fm-3m", "lattice_lengths_A": [5.944, 5.944, 5.944], "face": "(100)", "cells_in_the_ending": 1, "outer_planes_before_relaxing": "PbS, PbS at 3.0 Å", "on_the_relaxed_bare_face": "each element's outermost atom lies at a depth of 0.0 Å for Pb and 0.1 Å for S", "note": "The lattice lengths are the unstrained crystal's, and the bare levels the strained film's.", "hse06_gap_eV": 0.3, "r2scan_rvv10_gap_without_spin_orbit_coupling_eV": 0.59, "spin_orbit_coupling_included": true, "bare_ionisation_energy_eV": 4.23, "bare_electron_affinity_eV": 3.93}, "fit": "2 cells of PbS(100) on 1 of SrHfO₃(010), with [010] along [001], in 33.3 Å² and 82 atoms; the film is strained by −2.8% and −3.1% in the plane and +1.0% along its normal", "values": {"valence_offset_eV": 2.89, "conduction_offset_eV": -2.55, "work_of_separation_J_per_m2": 1.4, "shortest_distance_across_A": 2.67, "interface_dipole_eV": 0.32, "alignment": "straddling (type I), with the lower conduction edge in PbS and the higher valence edge in PbS"}, "standard_errors": {}, "definitions": {"valence_offset_eV": "The film's valence edge less the substrate's.", "conduction_offset_eV": "The film's conduction edge less the substrate's.", "work_of_separation_J_per_m2": "The energy to part the interface into two relaxed slabs, with the film still strained.", "shortest_distance_across_A": "The shortest distance between an atom of the substrate and one of the film.", "interface_dipole_eV": "How far joining raises the film's levels against the substrate's, from where a common vacuum level puts them."}, "search": ["the learned potential PET-MAD, with D3's dispersion, relaxed 32 placings of 2 pairs of endings, and has a work of separation of 1.38 J/m² for this one", "SrHfO₃ ends, before relaxing and in one cell of its face, in Hf₂O₂, O₂ at 0.6 Å, Sr₂O₂ at 2.3 Å", "PbS ends, before relaxing and in one cell of its face, in PbS, PbS at 3.0 Å"], "other_endings": ["in the same DFT with SrHfO₃ ending in Sr₂O₂, Hf₂O₂ at 1.9 Å, O₂ at 2.3 Å, which ranks 0.31 J/m² behind: valence offset +3.15 eV, conduction offset −2.28 eV, dipole +2.12 eV and work of separation 1.09 J/m², with a bare ionisation energy of 5.27 eV for SrHfO₃ and Pb–O nearest across (its joined cell's furthest atom, of Sr, moved 0.20 Å)"], "bonding": "shortest distance across 2.67 Å (Pb–O, the film's atom first); contacts within 1.17 times their covalent radii and 0.7 Å of both atoms' shortest: S–Hf 6.0 per nm² at 2.68 Å", "structure": {"cell_A": [[5.761, 0.0, 0.0], [0.0, 5.779, 0.0], [0.0, 0.0, 56.0]], "symbols": "Sr Sr O O O O Hf Hf O O Sr Sr O O O O Hf Hf O O Sr Sr O O O O Hf Hf O O Sr Sr O O O O Hf Hf O O Sr Sr O O O O Hf Hf O O Pb S Pb S Pb S Pb S Pb S Pb S Pb S Pb S Pb S Pb S Pb S Pb S Pb S Pb S Pb S Pb S", "substrate_atoms": 50, "positions_from_the_learned_potential_A": [[3.0, 0.22, 7.23], [5.65, 3.11, 7.23], [3.24, 2.73, 7.09], [5.4, 5.62, 7.09], [1.18, 1.71, 8.85], [1.71, 4.6, 8.85], [0.01, 0.02, 9.08], [2.87, 2.91, 9.08], [4.58, 4.08, 9.37], [4.07, 1.19, 9.37], [2.9, 5.63, 11.18], [5.74, 2.74, 11.18], [2.5, 2.99, 11.17], [0.39, 0.1, 11.17], [4.14, 1.26, 12.91], [4.5, 4.15, 12.91], [2.88, 2.89, 13.2], [0.0, 0.0, 13.2], [1.62, 4.52, 13.49], [1.26, 1.63, 13.49], [2.85, 0.14, 15.23], [0.03, 3.03, 15.23], [3.27, 2.81, 15.23], [5.37, 5.7, 15.23], [1.26, 1.63, 16.98], [1.62, 4.52, 16.98], [0.0, 0.0, 17.27], [2.88, 2.89, 17.27], [4.5, 4.15, 17.56], [4.14, 1.26, 17.56], [2.91, 5.64, 19.31], [5.73, 2.75, 19.31], [2.49, 2.97, 19.31], [0.39, 0.08, 19.31], [4.13, 1.25, 21.06], [4.52, 4.14, 21.06], [2.87, 2.88, 21.33], [0.0, 5.77, 21.33], [1.64, 4.53, 21.63], [1.25, 1.63, 21.63], [2.85, 0.14, 23.42], [0.03, 3.03, 23.42], [3.25, 2.81, 23.38], [5.4, 5.69, 23.38], [1.27, 1.59, 25.14], [1.61, 4.48, 25.14], [5.74, 0.01, 25.37], [2.9, 2.9, 25.37], [4.57, 4.06, 25.57], [4.07, 1.18, 25.56], [5.76, 0.04, 48.91], [5.76, 2.93, 48.81], [5.76, 2.93, 46.02], [5.76, 0.04, 46.09], [5.76, 0.04, 42.91], [5.76, 2.93, 42.91], [5.76, 2.93, 39.91], [5.76, 0.04, 39.91], [5.76, 0.04, 36.91], [5.76, 2.93, 36.91], [5.76, 2.93, 33.91], [5.76, 0.04, 33.91], [0.01, 0.05, 30.94], [5.73, 2.93, 30.82], [5.66, 2.97, 27.73], [0.09, 0.0, 28.05], [2.88, 2.93, 48.91], [2.88, 0.04, 48.81], [2.88, 0.04, 46.02], [2.88, 2.93, 46.09], [2.88, 2.93, 42.91], [2.88, 0.04, 42.91], [2.88, 0.04, 39.91], [2.88, 2.93, 39.91], [2.88, 2.93, 36.91], [2.88, 0.04, 36.91], [2.88, 0.04, 33.91], [2.88, 2.93, 33.91], [2.86, 2.94, 30.94], [2.91, 0.04, 30.82], [2.98, 0.08, 27.74], [2.79, 2.89, 28.05]], "relaxed_positions_A": [[3.0, 0.22, 7.23], [5.65, 3.11, 7.23], [3.24, 2.73, 7.09], [5.4, 5.62, 7.09], [1.18, 1.71, 8.85], [1.71, 4.6, 8.85], [0.01, 0.02, 9.08], [2.87, 2.91, 9.08], [4.58, 4.08, 9.37], [4.07, 1.19, 9.37], [2.9, 5.63, 11.18], [5.74, 2.74, 11.18], [2.5, 2.99, 11.17], [0.39, 0.1, 11.17], [4.14, 1.26, 12.91], [4.5, 4.15, 12.91], [2.88, 2.89, 13.2], [0.0, 0.0, 13.2], [1.62, 4.52, 13.49], [1.26, 1.63, 13.49], [2.85, 0.14, 15.23], [0.03, 3.03, 15.23], [3.27, 2.81, 15.23], [5.37, 5.7, 15.23], [1.26, 1.63, 16.98], [1.62, 4.52, 16.98], [0.0, 0.0, 17.27], [2.88, 2.89, 17.27], [4.5, 4.15, 17.56], [4.14, 1.26, 17.56], [2.91, 5.64, 19.31], [5.73, 2.75, 19.31], [2.49, 2.97, 19.31], [0.39, 0.08, 19.31], [4.13, 1.26, 21.05], [4.51, 4.14, 21.05], [2.88, 2.89, 21.34], [0.0, 5.78, 21.34], [1.63, 4.53, 21.63], [1.25, 1.64, 21.63], [2.85, 0.14, 23.42], [0.03, 3.03, 23.42], [3.25, 2.81, 23.38], [5.39, 5.7, 23.38], [1.28, 1.59, 25.14], [1.6, 4.48, 25.14], [5.74, 0.01, 25.37], [2.9, 2.9, 25.37], [4.58, 4.06, 25.57], [4.06, 1.17, 25.57], [5.76, 0.04, 48.92], [5.76, 2.93, 48.82], [5.76, 2.93, 46.02], [5.76, 0.04, 46.1], [5.76, 0.05, 42.92], [5.76, 2.94, 42.92], [5.76, 2.94, 39.92], [5.76, 0.05, 39.92], [5.76, 0.05, 36.91], [5.76, 2.94, 36.91], [5.76, 2.94, 33.91], [5.76, 0.05, 33.91], [0.02, 0.05, 30.95], [5.73, 2.94, 30.84], [5.65, 2.98, 27.76], [0.08, 0.01, 28.05], [2.88, 2.93, 48.92], [2.88, 0.04, 48.82], [2.88, 0.05, 46.02], [2.88, 2.93, 46.1], [2.88, 2.94, 42.92], [2.88, 0.05, 42.92], [2.88, 0.05, 39.92], [2.88, 2.94, 39.92], [2.88, 2.94, 36.91], [2.88, 0.05, 36.91], [2.88, 0.05, 33.91], [2.88, 2.94, 33.91], [2.86, 2.94, 30.95], [2.91, 0.05, 30.84], [2.98, 0.09, 27.77], [2.8, 2.9, 28.05]], "largest_force_eV_per_A": 0.006}, "notes_on_the_results": {"warnings": ["Spin–orbit coupling may close or invert PbS's gap, so its edges may be out by a few tenths of an eV.", "The comparison with measurements had no search of the whole zone, and took every spin–orbit shift from r²SCAN, so it doesn't test how the edges of PbS are found here."]}, "run_times": ["structure search with the learned potential PET-MAD and D3 (82 atoms): 212 s on 16 vCPUs (AMD EPYC).", "r²SCAN+rVV10 potentials and edges of a bulk crystal in our DFT code, 2 runs (2 to 20 atoms): 5 to 13 s each on 16 vCPUs (AMD EPYC).", "HSE06 band edges of a bulk crystal in our DFT code (20 atoms): 32 s on 60 vCPUs (AMD EPYC).", "HSE06 band edges of a bulk crystal in our DFT code (2 atoms): 8 s on 16 vCPUs (AMD EPYC).", "r²SCAN+rVV10 relaxation of a slab in our DFT code, 5 runs (32 to 82 atoms): 23 to 395 s each on 16 vCPUs (AMD EPYC, Intel Xeon).", "r²SCAN+rVV10 single point of a slab in our DFT code, 5 runs (32 to 82 atoms): 28 to 108 s each on 16 vCPUs (AMD EPYC, Intel Xeon).", "HSE06 band edges of SrHfO₃, at listed points and over the zone, in our DFT code (20 atoms): 21 s on 16 vCPUs (AMD EPYC).", "HSE06 band edges of PbS, at listed points and over the zone, in our DFT code (2 atoms): 9 s on 16 vCPUs (AMD EPYC).", "HSE06 band edges of PbS over the zone, without and with spin–orbit coupling, each started from r²SCAN, in our DFT code (2 atoms): 54 s on 16 vCPUs (Intel Xeon)."]}